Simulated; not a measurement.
{"formula": "FrCuPaSe3", "space_group": "Cmcm", "property": "Bader charges", "method": {"name": "r²SCAN+rVV10, with Bader's analysis of the density", "program": "our DFT code", "known_error": "In our tests on over 100 crystals, our DFT code's and VASP's mean charges of an element differed by 0.01 e in the median, and by about 0.3 e at most, in perchlorates, where our DFT code's match a calculation with all the electrons."}, "notes": ["A Bader charge is not an oxidation state: in a salt it's usually smaller, and in an alloy it also counts how the atoms share the space.", "Our own script averages the atoms' charges, and gives any maximum of the density on a bond between two like atoms of a non-metal or metalloid to those atoms.", "The values leave out spin–orbit coupling.", "The remaining notes are on the crystal's structure and ground state.", "Nearly all the compounds of Fr from which the hull is built are copies of like elements' compounds, so a missing competing phase is likelier than usual.", "Few compounds of Pa have been made, so a missing competing phase is likelier than usual.", "A partly filled 5f shell has several states in r²SCAN, and a calculation can end in one that is up to 0.1 eV per atom above the lowest, with another gap and another ranking of the magnetic orders.", "r²SCAN puts the filled 5f levels of protactinium too high and the empty ones too low, so the real gap may be much wider than r²SCAN's.", "With spin–orbit coupling a gap in r²SCAN+rVV10 is usually too narrow, so it needn't be nearer the real one than the gap without.", "r²SCAN+rVV10 can choose the wrong magnetic order, or give one to a crystal that really has none."], "caution": "The crystal's structure or ground state is in some doubt; see the notes after the results.", "values": {"mean_charges_e": {"Fr": 0.81, "Cu": 0.33, "Pa": 2.07, "Se": -1.07}, "mean_basin_volumes_Å3": {"Fr": 41.3, "Cu": 14.9, "Pa": 21.0, "Se": 34.5}}, "structure": {"cell": {"a": 4.169, "b": 16.046, "c": 10.808}, "sites": [["Fr", "4c", 0, 0.2589, 0.25], ["Cu", "4c", 0, 0.5336, 0.25], ["Pa", "4a", 0, 0, 0], ["Se", "4c", 0, 0.9458, 0.25], ["Se", "8f", 0, 0.3836, 0.5604]], "relaxed_in": "r²SCAN+rVV10", "starting_structure": "a guess, made by putting other elements into another crystal's structure, with its cell estimated from like compounds, by learned potentials and a fit to DFT's volumes"}, "ground_state": {"method": "r²SCAN+rVV10", "program": "our DFT code", "energy_above_hull_meV_per_atom": 0, "magnetic_order": "antiferromagnetic"}, "notes_on_the_results": {"notes": ["The remaining notes are on the crystal's structure and ground state.", "The ground state's moments on protactinium are the spins alone, without the orbital moments that spin–orbit coupling brings. The real moments on protactinium, and their order, may be quite different, or they may vanish.", "The ground state's band edges weren't searched for again with spin–orbit coupling, so its gap with that may be too wide."]}, "run_times": {"this_property": ["Our DFT code, r²SCAN+rVV10 single point with Bader charges (24 atoms, 60 k-points, spin-polarised): 12 min on 32 vCPUs (Intel Xeon)."]}}